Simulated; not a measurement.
{"formula": "V3AlC", "space_group": "Cmcm", "property": "Bader charges", "method": {"name": "r²SCAN, with Bader's analysis of the density", "program": "our DFT code", "known_error": "In our tests on over 100 crystals, our DFT code's and VASP's mean charges of an element differed by 0.01 e in the median, and by about 0.3 e at most, in perchlorates, where our DFT code's match a calculation with all the electrons."}, "notes": ["A Bader charge is not an oxidation state: in a salt it's usually smaller, and in an alloy it also counts how the atoms share the space.", "Our own script averages the atoms' charges, and gives any maximum of the density on a bond between two like atoms of a non-metal or metalloid to those atoms.", "Electrons between the atoms, as in an electride, count as an atom's unless the density has a maximum there."], "caution": "The crystal's structure or ground state is in some doubt; see the notes after the results.", "values": {"mean_charges_e": {"V": 0.81, "Al": -0.52, "C": -1.91}, "mean_basin_volumes_Å3": {"V": 11.3, "Al": 16.0, "C": 10.9}}, "structure": {"cell": {"a": 2.92, "b": 10.242, "c": 8.147}, "sites": [["V", "4c", 0, 0.0357, 0.25], ["V", "8f", 0, 0.3701, 0.0285], ["Al", "4c", 0, 0.7511, 0.25], ["C", "4a", 0, 0, 0]], "relaxed_in": "r²SCAN", "starting_structure": "a guess, made by putting other elements into a known structure and scaling its cell"}, "ground_state": {"method": "r²SCAN", "program": "our DFT code", "energy_above_hull_meV_per_atom": 68, "magnetic_order": "antiferromagnetic"}, "notes_on_the_results": {"notes": ["The remaining notes are on the crystal's structure and ground state.", "Only some starts reach its moments, and DFT often gives such a metal moments that the real one lacks, so this one's may not be real."]}, "run_times": {"this_property": ["Our DFT code, r²SCAN single point with Bader charges (20 atoms, 400 k-points, spin-polarised): 80 s on 16 vCPUs (AMD EPYC)."]}}